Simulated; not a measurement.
{"formula": "Ba2CrN3", "space_group": "P-1", "property": "Bader charges", "method": {"name": "r²SCAN, with Bader's analysis of the density", "program": "our DFT code", "known_error": "In our tests on over 100 crystals, our DFT code's and VASP's mean charges of an element differed by 0.01 e in the median, and by about 0.3 e at most, in perchlorates, where our DFT code's match a calculation with all the electrons."}, "notes": ["Sites are numbered by element in the order of the structure's list, and are given only where an element's atoms differ by 0.05 e or more.", "A Bader charge is not an oxidation state: in a salt it's usually smaller, and in an alloy it also counts how the atoms share the space.", "Our own script averages the atoms' charges, and gives any maximum of the density on a bond between two like atoms of a non-metal or metalloid to those atoms."], "caution": "The crystal's structure or ground state is in some doubt; see the notes after the results.", "structure": {"cell": {"a": 5.988, "b": 6.256, "c": 7.027, "alpha": 72.79, "beta": 67.5, "gamma": 63.74}, "sites": [["Ba", "2i", 0.0834, 0.1829, 0.1681], ["Ba", "2i", 0.34, 0.5591, 0.3065], ["Cr", "2i", 0.3671, 0.056, 0.6759], ["N", "2i", 0.1422, 0.3383, 0.732], ["N", "2i", 0.3169, 0.9221, 0.4968], ["N", "2i", 0.4046, 0.8493, 0.8932]], "relaxed_in": "r²SCAN", "starting_structure": "a guess, made by putting other elements into another crystal's structure, and relaxing or resizing it with learned potentials"}, "values": {"mean_charges_e": {"Ba": 1.43, "Cr": 1.59, "N": -1.48}, "charges_of_unlike_sites_e": {"N1": -1.52, "N2": -1.48, "N3": -1.45}, "mean_basin_volumes_Å3": {"Ba": 24.6, "Cr": 8.4, "N": 16.7}}, "ground_state": {"method": "r²SCAN", "program": "our DFT code", "energy_above_hull_meV_per_atom": 0, "magnetic_order": "none"}, "notes_on_the_results": {"notes": ["The remaining notes are on the crystal's structure and ground state.", "Learned potentials relaxed some other structures of this formula and put them higher, and DFT didn't calculate them, so one may still be lower.", "At its size, the gap in r²SCAN is typically 20 to 40% too narrow, by our tests, and can be under half the real one."]}, "run_times": {"this_property": ["Our DFT code, r²SCAN single point with Bader charges (12 atoms, 210 k-points): 15 s on 16 vCPUs (AMD EPYC)."]}}